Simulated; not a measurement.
{"property": "how strain changes a point defect's energies", "host": "β-Ga2O3", "formula": "Ga2O3", "defect": "Al on a site of Ga", "symbol": "Al_Ga", "method": "Plane-wave PAW DFT, in a supercell of 170 sites with one k-point away from Γ, Gaussian smearing of 0.01 eV and no symmetry, at 0 K and without vibrations, dispersion or spin–orbit coupling. Each charge starts from its own lowest site, structure and spin, which a search of many sites, rebonded shapes and random moves had found in r²SCAN and HSE06, without strain and with an older build. HSE06 relaxed the atoms to 0.005 eV/Å without strain, and to 0.01 at each strain of the series. DD-r²SCAN and r²SCAN each moved the atoms again, without strain. Each method has its own lattice and elastic constants, and its cutoff's middle is 510 eV in HSE06, 570 eV in DD-r²SCAN and 570 eV in r²SCAN. DD-r²SCAN is a dielectric-dependent global hybrid on r²SCAN, whose 26.5% of exact exchange is the inverse of r²SCAN's optical permittivity. G₀W₀ gives only the slope of the host's gap, on r²SCAN's orbitals and lattice and among 4×2×2 k-points, and warned that its gap or screening isn't converged. Each relaxed cell was searched for lower electronic states. A strained one starts from the unstrained structure and magnetic order, so another form may come lower under strain. Dipoles come from the stress less the perfect supercell's, averaged over the defect's own symmetry.", "known_error": "Against measurements, and as a share of their mean size, HSE06 missed the volumes of 12 dopants in Si, Ge, GaAs and diamond by 20% on average, the pressure shifts of 16 levels in Si, Ge, GaAs and InP by 19%, and the traceless dipoles of 6 defects in Si and diamond by 26%, with every clear sign right. Most of those levels' shifts are largely the band's own. No other host was checked, and so no oxide or nitride.", "definitions": "Strain and stress are positive in tension. The conventional cell's a lies along x and its b in the plane of x and y, and tensors are listed as xx, yy, zz, yz, xz and xy. The elastic dipole is minus the formation energy's slope in the strain, with the atoms' chemical potentials fixed. The relaxation volume is that energy's slope in the pressure, where 1 Å³ is 6.24 meV/GPa. It's the crystal's change of volume at a fixed number of sites. An atom's listed neighbours are only its nearest, and may leave out bonds that are over about a tenth longer. Under biaxial strain the crystal is a film on the named plane with a free face, and under uniaxial stress a bar along the named direction with free sides, both by linear elasticity. The values hold only for the printed form and its copies under the host's symmetry. Any form on an unlike site or along an unlike bond wasn't strained, though it can lie close in energy and have slopes of the other sign.", "notes": [], "host_crystal": {"space_group": "C2/m", "a_b_c_Å": {"HSE06": [12.279, 3.042, 5.808], "DD-r²SCAN": [12.163, 3.017, 5.77], "r²SCAN": [12.256, 3.04, 5.809]}, "β_in_HSE06_degrees": 103.8, "volume_per_atom_Å3": {"HSE06": 10.53, "DD-r²SCAN": 10.28, "r²SCAN": 10.51}, "bulk_modulus_GPa": {"HSE06": 181, "DD-r²SCAN": 197, "r²SCAN": 181}, "elastic_constants_in_HSE06_GPa": {"C11": 246, "C12": 127, "C13": 135, "C15": -19, "C22": 357, "C23": 81, "C25": 14, "C33": 358, "C35": 8, "C44": 52, "C46": 18, "C55": 76, "C66": 99}, "band_gap_eV": {"HSE06": 4.19, "DD-r²SCAN": 5.74, "r²SCAN": 3.02}, "gap_under_pressure_meV_per_GPa": {"HSE06": 46.3, "DD-r²SCAN": 44.7, "r²SCAN": 45.0, "G₀W₀": 53.8}}, "states": [{"charge": 0, "net_spin_μB": 0, "structure_in_HSE06": {"point_group_within_0.1_Å": "m", "in_words": "One Al has 6 O at 1.89 to 2.01 Å, and lies on a site of Ga, which in the perfect crystal has 6 neighbours at a mean 2.00 Å.", "nearest_atoms_Å": ["Al 0.00 0.00 0.00", "O -1.86 0.00 -0.33", "O 0.31 1.46 -1.16", "O 0.31 -1.46 -1.16", "O 1.85 0.00 0.63", "O -0.17 -1.47 1.36", "O -0.17 1.47 1.36"]}, "Bader_charges_and_volumes_in_HSE06": "Al +2.59 e and 3.3 Å³; the perfect host's Ga +2.01 e and 7.7 Å³; the perfect host's O -1.34 e and 12.4 Å³", "elastic_dipole_eV": {"HSE06": [-3.6, -4.6, -3.8, 0.0, -0.4, 0.0], "DD-r²SCAN": [-3.6, -4.6, -3.8, 0.0, -0.3, 0.0], "r²SCAN": [-3.5, -4.4, -3.7, 0.0, -0.3, 0.0]}, "relaxation_volume_Å3": {"HSE06": -3.5, "DD-r²SCAN": -3.2, "r²SCAN": -3.4}, "slopes_of_the_formation_energy": {"meV_per_%_of_biaxial_strain": {"(0 0 1)": {"HSE06": 59, "DD-r²SCAN": 58, "r²SCAN": 56}}, "meV_per_%_of_strain_under_uniaxial_stress": {"[1 0 0]": {"HSE06": 12, "DD-r²SCAN": 12, "r²SCAN": 11}}}}], "agreement_of_the_methods": "Each of the defect's volumes and slopes has 3 methods. Of the 3 that aren't close to zero, they agree on every sign, and their range is a median 7% of the largest size.", "series_in_HSE06": {"hydrostatic_pressure": {"volume_change_%": [-1.5, 0.0, 1.5], "pressure_GPa": [2.8, 0.0, -2.63], "band_gap_eV": [4.316, 4.19, 4.065], "charge_0": {"change_in_formation_energy_meV": [-60, 0, 58], "mean_distance_from_Al_to_its_6_nearest_O_Å": [1.93, 1.94, 1.949]}}, "biaxial_strain_on_(0 0 1)": {"strain_%": [-2.0, -1.0, 0.0, 1.0, 2.0], "stress_GPa": [-7.17, -3.62, 0.0, 3.62, 7.17], "volume_change_per_unit_strain": 1.39, "band_gap_eV": [4.386, 4.293, 4.19, 4.038, 3.861], "charge_0": {"change_in_formation_energy_meV": [-119, -60, 0, 59, 117], "mean_distance_from_Al_to_its_6_nearest_O_Å": [1.921, 1.93, 1.94, 1.949, 1.959]}}, "uniaxial_stress_along_[1 0 0]": {"strain_%": [-1.0, 0.0, 1.0], "stress_GPa": [-1.6, 0.0, 1.59], "volume_change_per_unit_strain": 0.39, "band_gap_eV": [4.221, 4.19, 4.157], "charge_0": {"change_in_formation_energy_meV": [-12, 0, 12], "mean_distance_from_Al_to_its_6_nearest_O_Å": [1.938, 1.94, 1.941]}}}, "run_times": ["HSE06 relaxation and search for lower states of the perfect supercell, in the DFT code (170 atoms): 29 s on one H200.", "HSE06 relaxation and search for lower states, in the DFT code (170 atoms): 30 s on one H200.", "HSE06 relaxations and searches for lower states under strain of the perfect supercell, in the DFT code, 2 runs (170 atoms): 53 to 57 s each on one H200.", "HSE06 relaxations and searches for lower states under strain of the perfect supercell, in the DFT code (170 atoms): 91 s on one H100.", "HSE06 relaxations and searches for lower states under strain, in the DFT code (170 atoms): 171 s on one H200.", "DD-r²SCAN relaxation and search for lower states of the perfect supercell, in the DFT code (170 atoms): 42 s on one H200.", "DD-r²SCAN relaxation and search for lower states, in the DFT code (170 atoms): 39 s on one H200.", "r²SCAN relaxation and search for lower states of the perfect supercell, in the DFT code (170 atoms): 139 s on 8 vCPUs (AMD EPYC).", "r²SCAN relaxation and search for lower states, in the DFT code (170 atoms): 184 s on 8 vCPUs (AMD EPYC)."]}